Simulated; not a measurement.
{"material": "Cmcm Sr₂Ta₂O₇(010) on Pnma YScO₃(001)", "family": "junctions of semiconductors and insulators", "design": {"substrate": "YScO3", "film": "Sr2Ta2O7", "fit": 1}, "method": "One abrupt interface between two stoichiometric slabs in vacuum, at 0 K, with the film strained to the substrate. Indices are on the axes of each space group's standard setting. Each crystal was relaxed beforehand in r²SCAN+rVV10 in VASP. The learned potential PET-MAD ranked its faces and endings, and with D3 chose the arrangement, and but for magnetic metals and some other magnets set the film's thinning and inner displacements and each slab's far face, which DFT holds as they are. r²SCAN+rVV10 in our DFT code (PAW, 480 eV, dipole correction) relaxed up to 6 Å on each side of the interface, and the same atoms of each slab alone, for up to three pairs of endings. The values are those of the pair with the highest work of separation less the cost of its two cuts, which is the potential's less what the bare slabs gain in DFT. Band edges are those of the unstrained bulk crystals in HSE06, plus any spin–orbit shift from r²SCAN in VASP, lined up by the atoms' potentials in each slab's middle, and followed to the interface along any field there.", "check_against_measurements": {"summary": "The valence offsets were compared with published measurements on 103 pairs, whatever face was measured, and the conduction offsets on 40, many of them derived from measured gaps. They were 0.91 and 0.93 eV off (root mean square). Half of the valence offsets were within 0.38 eV, but 19 missed by over 1 eV, and the worst by 3.9 eV. Sorted afterwards, those with a face that is said to be made neutral by a partly filled plane, or with a warning of a field, did no better than predicting no change, and those with a gap of over 6 eV were about 1.2 eV off. The work and the dipole are unchecked. About a fifth of the library was added after this comparison: most of its magnets, ordered alloys and semimetals, every crystal of over 24 atoms, and those with Pr, Nd or a noble gas.", "properties": {"valence offset": {"bar": "missed, with a mean error in a change of 0.92 eV, against a bar of 0.35 and 1.76 for predicting no change", "least_change_taken_as_resolved": "0.95 eV"}, "conduction offset": {"bar": "missed, with a mean error in a change of 0.70 eV, against a bar of 0.35 and 1.42 for predicting no change", "least_change_taken_as_resolved": "0.95 eV"}}}, "known_limit": "Our DFT code often warns that a k-mesh, which is shifted off Γ, lacks the crystal's symmetry. For 107 bulk crystals with that warning, the HSE06 gaps were within 0.1 eV of VASP's. Its effect on the slabs is untested.", "warnings": ["Nothing tests how far the two crystals would react in time, or whether this interface could be grown. Other faces, endings or oxygen contents can give very different values."], "substrate": {"formula": "YScO3", "space_group": "Pnma", "lattice_lengths_A": [5.715, 7.888, 5.417], "face": "(001)", "cells_in_the_ending": 1, "outer_planes_before_relaxing": "O₂, O at 0.3 Å, Y₂Sc₂ at 1.0 Å, O at 1.7 Å", "on_the_relaxed_bare_face": "each element's outermost atom lies at a depth of 0.0 Å for O, 0.7 Å for Y and 0.8 Å for Sc", "hse06_gap_eV": 6.3, "r2scan_rvv10_gap_without_spin_orbit_coupling_eV": 5.03, "spin_orbit_coupling_included": true, "bare_ionisation_energy_eV": 6.72, "bare_electron_affinity_eV": 0.42}, "film": {"formula": "Sr2Ta2O7", "space_group": "Cmcm", "lattice_lengths_A": [3.955, 27.185, 5.689], "face": "(010)", "cells_in_the_ending": 1, "outer_planes_before_relaxing": "SrO₂, TaO at 1.6 Å", "on_the_relaxed_bare_face": "each element's outermost atom lies at a depth of 0.0 Å for O, 0.5 Å for Sr and 1.2 Å for Ta", "note": "The lattice lengths are the unstrained crystal's, and the bare levels the strained film's.", "hse06_gap_eV": 4.36, "r2scan_rvv10_gap_without_spin_orbit_coupling_eV": 3.43, "spin_orbit_coupling_included": true, "bare_ionisation_energy_eV": 7.59, "bare_electron_affinity_eV": 3.23}, "fit": "2 cells of Sr₂Ta₂O₇(010) on 1 of YScO₃(001), with [001] along [100], in 45.1 Å² and 158 atoms; the film is strained by +0.4% and −0.3% in the plane and +0.1% along its normal", "values": {"valence_offset_eV": -1.93, "conduction_offset_eV": -3.87, "work_of_separation_J_per_m2": 1.33, "shortest_distance_across_A": 2.35, "interface_dipole_eV": -1.06, "alignment": "staggered (type II), with the lower conduction edge in Sr₂Ta₂O₇ and the higher valence edge in YScO₃"}, "standard_errors": {}, "definitions": {"valence_offset_eV": "The film's valence edge less the substrate's.", "conduction_offset_eV": "The film's conduction edge less the substrate's.", "work_of_separation_J_per_m2": "The energy to part the interface into two relaxed slabs, with the film still strained.", "shortest_distance_across_A": "The shortest distance between an atom of the substrate and one of the film.", "interface_dipole_eV": "How far joining raises the film's levels against the substrate's, from where a common vacuum level puts them."}, "search": ["the learned potential PET-MAD, with D3's dispersion, relaxed 32 placings, and has a work of separation of 1.45 J/m² for this one", "YScO₃ ends, before relaxing and in one cell of its face, in O₂, O at 0.3 Å, Y₂Sc₂ at 1.0 Å, O at 1.7 Å", "Sr₂Ta₂O₇ ends, before relaxing and in one cell of its face, in SrO₂, TaO at 1.6 Å"], "other_endings": [], "bonding": "shortest distance across 2.35 Å (Sr–O, the film's atom first); contacts within 1.17 times their covalent radii and 0.7 Å of both atoms' shortest: Sr–O 4.4 per nm² at 2.35 Å, O–Y 4.4 per nm² at 2.38–2.46 Å", "structure": {"cell_A": [[5.715, 0.0, 0.0], [0.0, 7.888, 0.0], [0.0, 0.0, 57.6]], "symbols": "O O O Y Sc Sc Y O O O O O O Y Sc Sc Y O O O O O O Y Sc Sc Y O O O O O O Y Sc Sc Y O O O O O O Y Sc Sc Y O O O O O O Y Sc Sc Y O O O O O O Y Sc Sc Y O O O Sr O O Ta O O O Ta Sr O O O O Sr Ta O O O Ta O O Sr Sr O O Ta O O O Ta Sr O O O O Sr Ta O O O Ta O O Sr Sr O O Ta O O O Ta Sr O O O O Sr Ta O O O Ta O O Sr Sr O O Ta O O O Ta Sr O O O O Sr Ta O O O Ta O O Sr", "substrate_atoms": 70, "positions_from_the_learned_potential_A": [[2.09, 3.76, 6.59], [2.09, 0.18, 6.6], [0.33, 5.92, 6.86], [3.08, 1.97, 7.33], [0.22, 7.85, 7.38], [0.22, 3.98, 7.38], [2.61, 5.92, 7.37], [5.35, 1.97, 7.63], [4.06, 4.49, 8.45], [4.07, 7.34, 8.45], [1.08, 4.36, 9.14], [1.09, 7.46, 9.14], [2.53, 1.97, 9.41], [5.36, 5.91, 9.92], [2.9, 7.87, 10.09], [2.9, 3.96, 10.09], [0.38, 1.97, 10.2], [3.2, 5.92, 10.79], [4.61, 3.38, 11.12], [4.61, 0.57, 11.13], [1.76, 3.41, 11.76], [1.76, 0.53, 11.76], [0.33, 5.92, 12.08], [3.22, 1.97, 12.68], [0.0, 0.0, 12.78], [0.0, 3.94, 12.78], [2.49, 5.92, 12.89], [5.39, 1.97, 13.49], [3.96, 4.48, 13.81], [3.96, 7.36, 13.81], [1.1, 4.48, 14.47], [1.1, 7.36, 14.47], [2.53, 1.97, 14.79], [5.35, 5.92, 15.39], [2.86, 0.0, 15.49], [2.86, 3.94, 15.49], [0.36, 1.97, 15.59], [3.18, 5.92, 16.19], [4.61, 3.41, 16.52], [4.61, 0.53, 16.52], [1.76, 3.41, 17.17], [1.76, 0.53, 17.17], [0.33, 5.92, 17.5], [3.22, 1.97, 18.1], [0.0, 0.0, 18.2], [0.0, 3.94, 18.2], [2.49, 5.92, 18.3], [5.39, 1.97, 18.9], [3.96, 4.48, 19.23], [3.96, 7.36, 19.23], [1.16, 4.51, 19.83], [1.16, 7.32, 19.83], [2.54, 1.97, 20.24], [5.34, 5.92, 20.77], [2.84, 7.88, 20.92], [2.84, 3.95, 20.91], [0.37, 1.97, 21.07], [3.16, 5.92, 21.62], [4.78, 3.72, 21.66], [4.78, 0.22, 21.66], [1.73, 3.42, 22.63], [1.73, 0.52, 22.63], [0.37, 5.92, 23.21], [2.97, 1.97, 23.88], [5.51, 0.01, 23.46], [5.51, 3.93, 23.46], [2.59, 5.91, 23.73], [5.23, 1.97, 23.68], [3.73, 4.14, 24.45], [3.73, 7.69, 24.45], [1.12, 5.91, 50.5], [5.42, 7.88, 51.0], [2.52, 7.88, 51.01], [3.97, 7.88, 49.89], [3.97, 5.91, 49.53], [5.37, 7.89, 48.17], [2.55, 7.89, 48.17], [1.11, 7.89, 46.94], [3.97, 5.91, 46.92], [1.1, 5.92, 46.73], [5.39, 0.0, 45.45], [2.53, 7.88, 45.45], [3.96, 1.97, 44.18], [1.1, 1.97, 44.0], [3.96, 7.89, 43.95], [5.43, 0.01, 42.75], [2.49, 7.87, 42.75], [1.1, 1.97, 41.4], [1.1, 7.89, 41.1], [5.47, 7.87, 39.82], [2.46, 0.01, 39.83], [3.96, 1.97, 39.66], [1.11, 7.89, 37.64], [5.32, 5.93, 37.48], [2.61, 5.9, 37.48], [3.96, 5.92, 36.2], [3.96, 7.89, 35.9], [5.35, 1.95, 34.56], [2.57, 1.99, 34.56], [1.1, 5.91, 33.35], [3.96, 7.89, 33.3], [1.1, 7.89, 33.13], [5.39, 5.92, 31.85], [2.53, 5.91, 31.85], [3.94, 0.0, 30.54], [1.1, 0.0, 30.43], [3.95, 5.92, 30.37], [5.54, 5.91, 29.28], [2.64, 5.92, 28.99], [1.06, 0.01, 27.79], [0.89, 5.92, 27.48], [5.04, 1.97, 26.57], [2.17, 1.97, 26.06], [3.61, 7.85, 26.85], [1.12, 1.97, 50.5], [5.42, 3.94, 51.0], [2.52, 3.94, 51.01], [3.97, 3.94, 49.89], [3.97, 1.97, 49.53], [5.37, 3.94, 48.17], [2.55, 3.94, 48.17], [1.11, 3.94, 46.94], [3.97, 1.97, 46.92], [1.1, 1.97, 46.73], [5.39, 3.95, 45.45], [2.53, 3.94, 45.45], [3.96, 5.91, 44.18], [1.1, 5.91, 44.0], [3.96, 3.94, 43.95], [5.43, 3.96, 42.75], [2.49, 3.93, 42.75], [1.1, 5.91, 41.4], [1.1, 3.94, 41.1], [5.47, 3.93, 39.82], [2.46, 3.96, 39.83], [3.96, 5.91, 39.66], [1.11, 3.94, 37.64], [5.32, 1.98, 37.48], [2.61, 1.96, 37.48], [3.96, 1.97, 36.2], [3.96, 3.94, 35.9], [5.35, 5.9, 34.56], [2.57, 5.93, 34.56], [1.1, 1.97, 33.35], [3.96, 3.94, 33.3], [1.1, 3.94, 33.13], [5.39, 1.97, 31.85], [2.53, 1.97, 31.85], [3.94, 3.94, 30.54], [1.1, 3.94, 30.43], [3.96, 1.97, 30.36], [5.55, 1.97, 29.27], [2.64, 1.97, 28.99], [1.06, 3.94, 27.79], [0.89, 1.97, 27.45], [5.06, 5.91, 26.56], [2.13, 5.92, 26.1], [3.61, 3.98, 26.84]], "relaxed_positions_A": [[2.09, 3.76, 6.59], [2.09, 0.18, 6.6], [0.33, 5.92, 6.86], [3.08, 1.97, 7.33], [0.22, 7.85, 7.38], [0.22, 3.98, 7.38], [2.61, 5.92, 7.37], [5.35, 1.97, 7.63], [4.06, 4.49, 8.45], [4.07, 7.34, 8.45], [1.08, 4.36, 9.14], [1.09, 7.46, 9.14], [2.53, 1.97, 9.41], [5.36, 5.91, 9.92], [2.9, 7.87, 10.09], [2.9, 3.96, 10.09], [0.38, 1.97, 10.2], [3.2, 5.92, 10.79], [4.61, 3.38, 11.12], [4.61, 0.57, 11.13], [1.76, 3.41, 11.76], [1.76, 0.53, 11.76], [0.33, 5.92, 12.08], [3.22, 1.97, 12.68], [0.0, 0.0, 12.78], [0.0, 3.94, 12.78], [2.49, 5.92, 12.89], [5.39, 1.97, 13.49], [3.96, 4.48, 13.81], [3.96, 7.36, 13.81], [1.1, 4.48, 14.47], [1.1, 7.36, 14.47], [2.53, 1.97, 14.79], [5.35, 5.92, 15.39], [2.86, 0.0, 15.49], [2.86, 3.94, 15.49], [0.36, 1.97, 15.59], [3.18, 5.92, 16.19], [4.61, 3.41, 16.52], [4.61, 0.53, 16.52], [1.76, 3.41, 17.17], [1.76, 0.53, 17.17], [0.33, 5.92, 17.5], [3.22, 1.97, 18.1], [0.0, 0.0, 18.2], [0.0, 3.94, 18.2], [2.49, 5.92, 18.3], [5.39, 1.97, 18.9], [3.96, 4.48, 19.23], [3.96, 7.36, 19.23], [1.15, 4.5, 19.85], [1.15, 7.33, 19.85], [2.54, 1.97, 20.26], [5.32, 5.92, 20.77], [2.84, 7.88, 20.91], [2.84, 3.95, 20.91], [0.37, 1.97, 21.05], [3.16, 5.92, 21.63], [4.77, 3.7, 21.68], [4.77, 0.24, 21.68], [1.73, 3.43, 22.64], [1.73, 0.51, 22.64], [0.37, 5.92, 23.23], [2.99, 1.97, 23.86], [5.53, 0.02, 23.46], [5.53, 3.93, 23.46], [2.6, 5.92, 23.72], [5.25, 1.97, 23.75], [3.73, 4.14, 24.47], [3.73, 7.69, 24.47], [1.12, 5.92, 50.56], [5.43, 7.88, 51.06], [2.53, 7.89, 51.07], [3.98, 7.89, 49.96], [3.97, 5.92, 49.59], [5.38, 7.89, 48.23], [2.56, 7.89, 48.24], [1.12, 7.89, 47.01], [3.98, 5.92, 46.99], [1.11, 5.92, 46.79], [5.4, 0.0, 45.52], [2.54, 7.89, 45.51], [3.97, 1.97, 44.24], [1.11, 1.97, 44.06], [3.97, 7.89, 44.02], [5.44, 0.01, 42.81], [2.5, 7.87, 42.81], [1.11, 1.97, 41.46], [1.11, 7.89, 41.17], [5.47, 7.87, 39.89], [2.47, 0.01, 39.89], [3.97, 1.97, 39.72], [1.11, 7.89, 37.71], [5.33, 5.93, 37.54], [2.62, 5.9, 37.54], [3.97, 5.92, 36.26], [3.97, 7.89, 35.97], [5.36, 1.95, 34.62], [2.58, 1.99, 34.62], [1.11, 5.92, 33.41], [3.97, 7.89, 33.36], [1.11, 7.89, 33.19], [5.4, 5.92, 31.91], [2.54, 5.91, 31.91], [3.95, 0.0, 30.62], [1.11, 0.01, 30.46], [3.96, 5.92, 30.42], [5.54, 5.91, 29.34], [2.63, 5.92, 29.06], [1.09, 0.01, 27.86], [0.92, 5.92, 27.52], [5.05, 1.97, 26.65], [2.16, 1.97, 26.09], [3.63, 7.85, 26.81], [1.12, 1.97, 50.56], [5.43, 3.94, 51.06], [2.53, 3.94, 51.07], [3.98, 3.94, 49.96], [3.97, 1.97, 49.59], [5.38, 3.94, 48.23], [2.56, 3.94, 48.24], [1.12, 3.94, 47.01], [3.98, 1.97, 46.99], [1.11, 1.97, 46.79], [5.4, 3.95, 45.52], [2.54, 3.94, 45.51], [3.97, 5.92, 44.24], [1.11, 5.92, 44.06], [3.97, 3.94, 44.02], [5.44, 3.96, 42.81], [2.5, 3.93, 42.81], [1.11, 5.92, 41.46], [1.11, 3.94, 41.17], [5.47, 3.93, 39.89], [2.47, 3.96, 39.89], [3.97, 5.92, 39.72], [1.11, 3.94, 37.71], [5.33, 1.99, 37.54], [2.62, 1.96, 37.54], [3.97, 1.97, 36.26], [3.97, 3.94, 35.97], [5.36, 5.9, 34.62], [2.58, 5.93, 34.62], [1.11, 1.97, 33.41], [3.97, 3.94, 33.36], [1.11, 3.94, 33.19], [5.4, 1.98, 31.91], [2.54, 1.97, 31.91], [3.94, 3.94, 30.62], [1.11, 3.94, 30.46], [3.97, 1.97, 30.41], [5.55, 1.97, 29.33], [2.63, 1.97, 29.06], [1.09, 3.94, 27.86], [0.92, 1.97, 27.49], [5.08, 5.92, 26.62], [2.13, 5.92, 26.13], [3.63, 3.98, 26.81]], "largest_force_eV_per_A": 0.044}, "run_times": ["structure search with the learned potential PET-MAD and D3 (158 atoms): 443 s on 16 vCPUs (AMD EPYC).", "r²SCAN+rVV10 potentials and edges of a bulk crystal in our DFT code, 2 runs (20 to 22 atoms): 7 to 13 s each on 16 vCPUs (AMD EPYC).", "HSE06 band edges of a bulk crystal in our DFT code, 2 runs (20 to 22 atoms): 14 to 16 s each on 60 vCPUs (AMD EPYC, Intel Xeon).", "r²SCAN+rVV10 relaxation of a slab in our DFT code, 3 runs (70 to 158 atoms): 69 to 1,013 s each on 16 vCPUs (Intel Xeon).", "r²SCAN+rVV10 single point of a slab in our DFT code, 3 runs (70 to 158 atoms): 54 to 369 s each on 16 vCPUs (Intel Xeon)."]}